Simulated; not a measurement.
{"series": "Ordered monolayers: R = butyl; bare tetragonal SrTiO₃(001), SrO-ended; 2.20 molecules per nm²", "what_changes": "the head", "about": "These values are gathered from the members' own records, and the series may have further members that aren't given here. A pair of members is compared in the methods that have both. The methods disagree on it if two put it in opposite orders, each by more than any stated margin, and it's otherwise too close to tell if one is within that margin. Signs are counted likewise. A percentage is null where the mean size is within the margin. Agreement between methods doesn't show that they're right.", "quantities": [{"quantity": "the energy of the equation, per molecule, in eV", "methods_and_checks": ["Plane-wave PAW DFT in VASP 6.6.1, at 0 K with no vibrations. rev-vdW-DF2 relaxed the structures, and r²SCAN+rVV10, optB88-vdW and BEEF-vdW are single points on those. This slab is thin: with four more planes, one layer's change of work function grew by 0.29 eV (12%), and the energy moved by at most 0.05 eV (4%). These calculations missed our marks against measured monolayers, as their changes of work function are off by 69 to 87%, mostly too negative, and their energies are unchecked. A second, harder search of 55 random layers found a packing over 0.1 eV lower for 3 of them, by up to 0.3 eV (16%). It moved their changes of work function, which depend strongly on the packing, by about 0.14 eV (12%) on average, and by up to 1.6 eV."], "members": [{"member": "R–PO(OH)₂ → RPO₃H* + H*", "note": "Protons moved as it relaxed. In each cell the molecules have given 4 to the face, where by the equation they give 2. The values are of the relaxed structure. One of the face's Sr has moved by 1.2 Å under the layer, and the values include that change of the face.", "rev-vdW-DF2": -3.66, "r²SCAN+rVV10": -3.96, "optB88-vdW": -3.97, "BEEF-vdW": -3.42}, {"member": "R–SO₃H → RSO₃* + H*", "rev-vdW-DF2": -3.2, "r²SCAN+rVV10": -3.44, "optB88-vdW": -3.49, "BEEF-vdW": -3.14}], "agreement": {"margin": 0.1, "all methods": {"on_each_member's_sign": {"agree": 2, "disagree": 0}, "on_each_pair's_order": {"agree": 1, "disagree": 0}}, "r²SCAN+rVV10 against rev-vdW-DF2": {"on_each_member's_sign": {"agree": 2, "disagree": 0}, "on_each_pair's_order": {"agree": 1, "disagree": 0}, "mean_difference": -0.27, "mean_absolute_difference_as_percent_of_the_mean_size": 7.9, "mean_absolute_difference_in_changes_between_members_as_percent_of_their_mean_size": 13.0}, "optB88-vdW against rev-vdW-DF2": {"on_each_member's_sign": {"agree": 2, "disagree": 0}, "on_each_pair's_order": {"agree": 1, "disagree": 0}, "mean_difference": -0.3, "mean_absolute_difference_as_percent_of_the_mean_size": 8.7, "mean_absolute_difference_in_changes_between_members_as_percent_of_their_mean_size": 4.3}, "BEEF-vdW against rev-vdW-DF2": {"on_each_member's_sign": {"agree": 2, "disagree": 0}, "on_each_pair's_order": {"agree": 1, "disagree": 0}, "mean_difference": 0.15, "mean_absolute_difference_as_percent_of_the_mean_size": 4.4, "mean_absolute_difference_in_changes_between_members_as_percent_of_their_mean_size": 39.1}}}, {"quantity": "the change of work function, in eV", "methods_and_checks": ["Plane-wave PAW DFT in VASP 6.6.1, at 0 K with no vibrations. rev-vdW-DF2 relaxed the structures, and r²SCAN+rVV10, optB88-vdW and BEEF-vdW are single points on those. This slab is thin: with four more planes, one layer's change of work function grew by 0.29 eV (12%), and the energy moved by at most 0.05 eV (4%). These calculations missed our marks against measured monolayers, as their changes of work function are off by 69 to 87%, mostly too negative, and their energies are unchecked. A second, harder search of 55 random layers found a packing over 0.1 eV lower for 3 of them, by up to 0.3 eV (16%). It moved their changes of work function, which depend strongly on the packing, by about 0.14 eV (12%) on average, and by up to 1.6 eV."], "members": [{"member": "R–PO(OH)₂ → RPO₃H* + H*", "note": "Protons moved as it relaxed. In each cell the molecules have given 4 to the face, where by the equation they give 2. The values are of the relaxed structure. One of the face's Sr has moved by 1.2 Å under the layer, and the values include that change of the face.", "rev-vdW-DF2": 1.87, "r²SCAN+rVV10": 2.04, "optB88-vdW": 1.9, "BEEF-vdW": 2.0}, {"member": "R–SO₃H → RSO₃* + H*", "rev-vdW-DF2": 1.16, "r²SCAN+rVV10": 1.29, "optB88-vdW": 1.17, "BEEF-vdW": 1.23}], "agreement": {"margin": 0.3, "all methods": {"on_each_member's_sign": {"agree": 2, "disagree": 0}, "on_each_pair's_order": {"agree": 1, "disagree": 0}}, "r²SCAN+rVV10 against rev-vdW-DF2": {"on_each_member's_sign": {"agree": 2, "disagree": 0}, "on_each_pair's_order": {"agree": 1, "disagree": 0}, "mean_difference": 0.15, "mean_absolute_difference_as_percent_of_the_mean_size": 9.9, "mean_absolute_difference_in_changes_between_members_as_percent_of_their_mean_size": 5.6}, "optB88-vdW against rev-vdW-DF2": {"on_each_member's_sign": {"agree": 2, "disagree": 0}, "on_each_pair's_order": {"agree": 1, "disagree": 0}, "mean_difference": 0.02, "mean_absolute_difference_as_percent_of_the_mean_size": 1.3, "mean_absolute_difference_in_changes_between_members_as_percent_of_their_mean_size": 2.8}, "BEEF-vdW against rev-vdW-DF2": {"on_each_member's_sign": {"agree": 2, "disagree": 0}, "on_each_pair's_order": {"agree": 1, "disagree": 0}, "mean_difference": 0.1, "mean_absolute_difference_as_percent_of_the_mean_size": 6.6, "mean_absolute_difference_in_changes_between_members_as_percent_of_their_mean_size": 8.5}}}]}